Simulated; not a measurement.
{"formula": "FrLiCdTe2", "space_group": "I-4m2", "property": "Bader charges", "method": {"name": "r²SCAN+rVV10, with Bader's analysis of the density", "program": "our DFT code", "known_error": "In our tests on over 100 crystals, our DFT code's and VASP's mean charges of an element differed by 0.01 e in the median, and by about 0.3 e at most, in perchlorates, where our DFT code's match a calculation with all the electrons."}, "notes": ["A Bader charge is not an oxidation state: in a salt it's usually smaller, and in an alloy it also counts how the atoms share the space.", "Our own script averages the atoms' charges, and gives any maximum of the density on a bond between two like atoms of a non-metal or metalloid to those atoms.", "The values leave out spin–orbit coupling.", "The remaining notes are on the crystal's structure and ground state.", "Nearly all the compounds of Fr from which the hull is built are copies of like elements' compounds, so a missing competing phase is likelier than usual.", "The gap in r²SCAN+rVV10 is typically 20 to 30% too narrow, by our tests.", "With spin–orbit coupling a gap in r²SCAN+rVV10 is usually too narrow, so it needn't be nearer the real one than the gap without."], "structure": {"cell": {"a": 4.649, "c": 15.787}, "sites": [["Fr", "2a", 0, 0, 0], ["Li", "2c", 0, 0.5, 0.25], ["Cd", "2d", 0, 0.5, 0.75], ["Te", "4e", 0, 0, 0.3551]], "relaxed_in": "r²SCAN+rVV10", "starting_structure": "a guess, made by putting other elements into another crystal's structure, with its cell estimated from like compounds, by learned potentials and a fit to DFT's volumes"}, "values": {"mean_charges_e": {"Fr": 0.78, "Li": 0.88, "Cd": 0.5, "Te": -1.08}, "mean_basin_volumes_Å3": {"Fr": 43.6, "Li": 4.1, "Cd": 23.9, "Te": 49.5}}, "ground_state": {"method": "r²SCAN+rVV10", "program": "our DFT code", "energy_above_hull_meV_per_atom": 0, "magnetic_order": "none"}, "run_times": {"this_property": ["Our DFT code, r²SCAN+rVV10 single point with Bader charges (5 atoms, 243 k-points): 23 s on 4 vCPUs (Intel Xeon)."]}}